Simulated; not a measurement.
{"property": "local vibrational modes of a defect", "host": "wurtzite GaN", "formula": "GaN", "defect": "Al on a site of Ga", "symbol": "Al_Ga", "charge": "0", "space_group_of_the_host": "P6_3mc", "series": ["Local modes of an atom on a site of Ga in wurtzite GaN", "Local modes of Al_Ga in wurtzite GaN, by charge", "Local modes of Al_Ga(0) across hosts"], "method": "Every value is calculated by DFT, and not measured, in the plane-wave PAW program VASP 6.6.1, and is in the meta-GGA r²SCAN unless it's under another method's name. The cell has 72 sites, on the lattice of r²SCAN in our DFT code, with one mean-value k-point, a cutoff of 500 eV and the PAW files Al, Ga_d_GW and N_GW_new. Each run began with a rough one in PBEsol. The form and spin that it starts from were the lowest at this charge in HSE06, in a search of many sites, shapes and spins in our DFT code, on an earlier build, in which this charge is stable for some Fermi levels. That leaves out states whose carrier spreads into the host's bands. Such a search misses a lower form in about 4% of cases. r²SCAN relaxed that start, and moved the light atom (Al#1) by ±0.02 Å along three axes. The other force constants began as the perfect supercell's in r²SCAN, with guessed springs for new bonds. Those that a local mode needs were then calculated, by further moves along it, until at least 95% of it lay along calculated moves. That analysis is by our own code. To compare methods, the screened hybrid HSE06 and the GGAs PBEsol and RPBE were each set to relax the defect in that cell, and to move it there along the highest of those modes, up to three (only the highest of a degenerate set), allowing for a small change in their shape. All keep that one lattice. Each method's own would change its values. There is no dispersion term, spin–orbit coupling, temperature or zero-point expansion of the lattice.", "lab_check": "For modes of heavier atoms, r²SCAN passed a check against 45 measured lines in semiconductors, with none in an oxide. It found no mode for one. Its harmonic values of the rest were 2.0% off on average and 9% at worst, and its changes between defects in one host were 8% off, with the right sign in 269 of the 270 that were over 3%. HSE06 was about 2% off, and PBEsol and RPBE 3 to 4% too low. Over both H and heavier atoms, 45 isotope shifts were 4.6% off. Most of the measured lines were read in abstracts, reviews and tables, and no mode in a gap of the host's bands was among them.", "known_error": "In 95 defects in oxides, nitrides and other crystals with wide gaps, a cell of about twice this size changed local modes by 0.5% on average and 2.6% at most, but for one that relaxed otherwise. A 2×2×2 k-mesh changed those of about 120 defects by 0.2% on average and 3% at most. Harder PAW files at 950 eV changed 115 defects' modes by 0.5% on average and 7% at most. Moving every atom changed three defects' by at most 0.2%. A mode near a band's edge can count as local in one cell and not in another, and one can be missed if it's weakly localised, above all in a gap, or if it lies mostly on a displaced neighbour. Under 1,000 cm⁻¹ HSE06's values, which come from its forces, are now and then rough. ", "definitions": "A local mode here lies outside the perfect crystal's phonon bands (over 1% above their top, or in a gap and 2.5% clear of them), and has at least 30% of its kinetic energy on the light atoms and their neighbours. The defect's other atoms may have modes of their own, which are given apart, and only where they were calculated and lie over 2% above the bands. The point group is that of the atoms within about 3 Å of the defect, to 0.05 Å. Modes that it makes degenerate are given as one, at their mean, since the cell's shape and its k-points can split them, and can lower the point group too. Wavenumbers are harmonic unless they're called anharmonic, and are for each element's commonest isotope. Whether a mode shows in infrared absorption or Raman scattering isn't calculated. A light atom's force constants and own wavenumbers are with every other atom held, along its three principal axes, and aren't lines of a spectrum. Its quartiles are those of the wavenumbers among which its kinetic energy along that axis is shared once all atoms move. Inside the host's bands these are rough, since they rest mostly on the perfect crystal's force constants, and are no sharp lines. A small v is a vacancy.", "structure_in_r²SCAN": {"shape": "One Al lies on a 4-fold site of Ga, with 4 N at 1.89 to 1.90 Å.", "point_group": "C3v", "atoms_Å": {"Al#1": "0.000 0.000 0.000", "N#2": "1.548 -0.893 -0.617", "N#3": "-1.548 -0.894 -0.617", "N#4": "0.000 1.789 -0.617", "N#5": "0.000 0.001 1.900", "Ga#6": "3.172 0.000 0.003", "Ga#7": "1.585 -0.913 2.586", "Ga#8": "-1.586 2.748 0.003", "Ga#9": "0.000 1.831 2.586"}, "largest_force_left_eV/Å": 0.005}, "electrons_in_r²SCAN": {"net_spin_μB": 0, "least_gap_within_one_spin_at_the_k_point_eV": 3.62, "energies_of_other_net_spins_above_it_unrelaxed_eV": {"2 μB": 3.57}}, "top_of_the_host's_phonon_bands_in_r²SCAN": "742 cm⁻¹, from the force constants of a perfect cell of 156 sites. Those lack the long-range field of the longest longitudinal optical waves, which may lie higher, or in a gap. Without that field a gap among the optical bands can also close, and a mode in it then isn't listed.", "local_modes": [{"r²SCAN_wavenumber_cm⁻¹": 395, "degeneracy": 2, "split_in_this_cell_into_cm⁻¹": [396, 395], "lies": "in the gap between the host's phonon bands, from 342 to 538 cm⁻¹", "shares_of_its_kinetic_energy": {"Al#1": 0.49, "N#2": 0.05, "N#3": 0.05, "N#4": 0.05, "Ga#6": 0.04, "Ga#8": 0.04}, "by_method_cm⁻¹": {"r²SCAN": 396, "HSE06": 396, "PBEsol": 382, "RPBE": 387}, "methods'_range_as_%_of_their_mean": 3.7}, {"r²SCAN_wavenumber_cm⁻¹": 390, "degeneracy": 1, "lies": "in the gap between the host's phonon bands, from 342 to 538 cm⁻¹", "shares_of_its_kinetic_energy": {"Al#1": 0.48, "N#5": 0.08, "Ga#7": 0.07, "Ga#9": 0.07, "N#3": 0.02}, "moves_for_a_longest_of_1": {"Al#1": "-0.05 -0.01 -1.00", "N#2": "0.10 -0.06 -0.22", "N#3": "-0.15 -0.08 -0.23", "N#4": "-0.01 0.14 -0.21", "N#5": "-0.01 0.00 -0.58", "Ga#7": "0.16 -0.10 0.13", "Ga#9": "0.00 0.19 0.13"}, "changes_of_bonds_with_those_moves": {"Al#1–N#2": -0.1, "Al#1–N#3": -0.14, "Al#1–N#4": -0.11, "Al#1–N#5": 0.42}, "direction_of_Al#1's_move": "3° from the c axis", "by_method_cm⁻¹": {"r²SCAN": 390, "HSE06": 389, "PBEsol": 376, "RPBE": 381}, "methods'_range_as_%_of_their_mean": 3.6}], "light_atoms_in_r²SCAN": [{"atom": "Al#1", "neighbours_Å": {"N#2": 1.891, "N#3": 1.891, "N#4": 1.892, "N#5": 1.9}, "principal_axes": [{"axis": "-1.00 0.05 0.00", "force_constant_eV/Å²": 21.8, "own_wavenumber_cm⁻¹": 468, "quartiles_cm⁻¹": [390, 390, 610]}, {"axis": "0.05 1.00 0.02", "force_constant_eV/Å²": 21.7, "own_wavenumber_cm⁻¹": 467, "quartiles_cm⁻¹": [400, 400, 610]}, {"axis": "0.00 -0.02 1.00", "force_constant_eV/Å²": 20.4, "own_wavenumber_cm⁻¹": 453, "quartiles_cm⁻¹": [340, 390, 580]}]}], "bonds_by_method_Å": {"mean from Al#1 to N#2, N#3, N#4 and N#5": {"r²SCAN": 1.893, "HSE06": 1.899, "PBEsol": 1.902, "RPBE": 1.891}}, "host_crystal": {"primitive_cell_Å": ["3.1839 0.0000 0.0000", "-1.5920 2.7574 0.0000", "0.0000 0.0000 5.1846"], "supercell_matrices": {"72 sites": [[-2, 1, 1], [2, -1, 1], [3, 3, 1]]}}, "run_times": ["r²SCAN relaxation, force constants and local modes, in VASP, in the small cell (72 atoms): 2,175 s on 16 vCPUs (AMD EPYC).", "HSE06 relaxation and displacements, in VASP, in the small cell (72 atoms): 1,983 s on 32 vCPUs (AMD EPYC).", "PBEsol relaxation and displacements, in VASP, in the small cell (72 atoms): 259 s on 16 vCPUs (Intel Xeon).", "RPBE relaxation and displacements, in VASP, in the small cell (72 atoms): 341 s on 16 vCPUs (AMD EPYC).", "r²SCAN single point at another spin, in VASP, in the small cell (72 atoms): 202 s on 16 vCPUs (Intel Xeon)."]}